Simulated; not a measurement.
{"property": "how strain changes a point defect's energies", "host": "polar Hf0.5Zr0.5O2 with its cations ordered", "formula": "HfZrO4", "defect": "Al on a site of Zr paired with a vacancy of O", "symbol": "Al_Zr–v_O", "method": "Plane-wave PAW DFT, in a supercell of 144 sites with one k-point away from Γ, Gaussian smearing of 0.01 eV and no symmetry, at 0 K and without vibrations, dispersion or spin–orbit coupling. Each charge starts from its own lowest site, structure and spin, which a search of many sites, rebonded shapes and random moves had found in r²SCAN and HSE06, without strain and with an older build. HSE06 relaxed the atoms to 0.005 eV/Å without strain, and to 0.01 at each strain of the series. DD-r²SCAN and r²SCAN each moved the atoms again, without strain. Each method has its own lattice and elastic constants, and its cutoff's middle is 510 eV in HSE06, 570 eV in DD-r²SCAN and 570 eV in r²SCAN. DD-r²SCAN is a dielectric-dependent global hybrid on r²SCAN, whose 20.5% of exact exchange is the inverse of r²SCAN's optical permittivity. Each relaxed cell was searched for lower electronic states, with an open shell's net spin held. A strained one starts from the unstrained structure and magnetic order, so another form may come lower under strain. Dipoles come from the stress less the perfect supercell's, averaged over the defect's own symmetry. Charged formation energies have Kumagai and Oba's correction, with r²SCAN's static permittivity and its slope in the strain. Their dipoles take the band edge's own slope, in place of the program's estimated offset.", "known_error": "Against measurements, and as a share of their mean size, HSE06 missed the volumes of 12 dopants in Si, Ge, GaAs and diamond by 20% on average, the pressure shifts of 16 levels in Si, Ge, GaAs and InP by 19%, and the traceless dipoles of 6 defects in Si and diamond by 26%, with every clear sign right. Most of those levels' shifts are largely the band's own. No other host was checked, and so no oxide or nitride.", "definitions": "Strain and stress are positive in tension. The conventional cell's a lies along x and its b in the plane of x and y, and tensors are listed as xx, yy, zz, yz, xz and xy. The elastic dipole is minus the formation energy's slope in the strain, with the atoms' chemical potentials fixed. The relaxation volume is that energy's slope in the pressure, where 1 Å³ is 6.24 meV/GPa. It's the crystal's change of volume at a fixed number of sites. An atom's listed neighbours are only its nearest, and may leave out bonds that are over about a tenth longer. So these volumes and the series leave out the new site that a vacancy's atom may take elsewhere, which its formation volume and enthalpy would include. A charged defect's values depend on where its electrons go, and have the Fermi level tied to the valence band's top unless they name the conduction band. Where a strain splits either edge, dipoles and slopes take its mean, while the series takes the highest valence state and the lowest conduction one. Under biaxial strain the crystal is a film on the named plane with a free face, and under uniaxial stress a bar along the named direction with free sides, both by linear elasticity. The values hold only for the printed form and its copies under the host's symmetry. Any form on an unlike site or along an unlike bond wasn't strained, though it can lie close in energy and have slopes of the other sign.", "notes": ["By the search it can also take the charge -3 and +2, at which it wasn't strained.", "All the methods share a supercell and k-point that needn't have the host's symmetry. Where an unpaired electron has nearly equal orbitals to choose from, that can pick one or turn the dipole."], "host_crystal": {"space_group": "Pc", "a_b_c_Å": {"HSE06": [5.256, 5.046, 5.072], "DD-r²SCAN": [5.242, 5.034, 5.059], "r²SCAN": [5.265, 5.051, 5.078]}, "β_in_HSE06_degrees": 90.2, "volume_per_atom_Å3": {"HSE06": 11.21, "DD-r²SCAN": 11.13, "r²SCAN": 11.25}, "bulk_modulus_GPa": {"HSE06": 215, "DD-r²SCAN": 227, "r²SCAN": 214}, "elastic_constants_in_HSE06_GPa": {"C11": 370, "C12": 141, "C13": 105, "C22": 415, "C23": 132, "C25": 3, "C33": 406, "C35": 3, "C44": 95, "C46": -2, "C55": 88, "C66": 130}, "band_gap_eV": {"HSE06": 5.63, "DD-r²SCAN": 6.36, "r²SCAN": 4.47}, "gap_under_pressure_meV_per_GPa": {"HSE06": 10.9, "DD-r²SCAN": 13.5, "r²SCAN": 13.0}, "dipole_to_add_per_unit_charge_for_the_conduction_band_in_HSE06_eV": [-0.3, 3.6, 4.3, 0.0, 0.6, 0.0]}, "states": [{"charge": 1, "net_spin_μB": 0, "structure_in_HSE06": {"point_group_within_0.1_Å": "1", "in_words": "One Al has 5 O at 1.82 to 1.94 Å, and lies 0.59 Å from a site of Zr, which in the perfect crystal has 7 neighbours at a mean 2.16 Å. A site of O, which in the perfect crystal has 3 neighbours at a mean 2.10 Å, is empty, with 1 Hf at 2.31 Å, 1 Zr at 2.37 Å and 1 Al at 2.54 Å from its middle. The host's other largest moves are O by 0.34 Å and O by 0.33 Å.", "nearest_atoms_Å": ["Al -0.62 0.97 0.54", "O -1.61 2.11 1.55", "O 0.92 1.74 1.29", "O -1.68 -0.27 -0.45", "O -0.80 -0.22 2.02", "O -1.20 2.09 -0.94", "O 1.36 -2.97 -1.06", "Hf 0.06 -2.05 -2.51", "Zr 2.59 -1.99 0.30"]}, "Bader_charges_and_volumes_in_HSE06": "Al +2.57 e and 4.0 Å³; the perfect host's Hf +2.78 e and 9.7 Å³; the perfect host's O -1.38 e and 11.9 Å³; the perfect host's Zr +2.74 e and 9.8 Å³", "elastic_dipole_eV": {"HSE06": [1.3, -3.4, 0.3, -0.1, -3.0, -5.6], "DD-r²SCAN": [0.1, -4.1, -0.2, 0.0, -3.2, -5.7], "r²SCAN": [0.6, -3.5, -0.2, 0.1, -3.0, -5.2]}, "relaxation_volume_Å3": {"HSE06": -0.2, "DD-r²SCAN": -0.8, "r²SCAN": -0.6}, "relaxation_volume_with_the_Fermi_level_at_the_conduction_band_Å3": {"HSE06": 1.5, "DD-r²SCAN": 1.3, "r²SCAN": 1.5}, "slopes_of_the_formation_energy": {"meV_per_%_of_biaxial_strain": {"(0 0 1)": {"HSE06": 22, "DD-r²SCAN": 39, "r²SCAN": 29}}, "meV_per_%_of_strain_under_uniaxial_stress": {"[1 0 0]": {"HSE06": -23, "DD-r²SCAN": -13, "r²SCAN": -16}}}}, {"charge": 0, "net_spin_μB": 1, "structure_in_HSE06": {"point_group_within_0.04_Å": "1", "in_words": "One Al has 6 O at 1.90 to 2.13 Å, and lies 0.25 Å from a site of Zr, which in the perfect crystal has 7 neighbours at a mean 2.16 Å. A site of O, which in the perfect crystal has 4 neighbours at a mean 2.19 Å, is empty, with 1 Zr at 2.16 Å, 2 Hf at 2.18 to 2.24 Å and 1 Al at 2.52 Å from its middle. The host's other largest moves are O by 0.46 Å. The largest moments, in μB, are 0.36 on Zr, 0.21 on Hf and 0.16 on Hf.", "nearest_atoms_Å": ["Al -0.87 0.56 0.70", "O 0.14 1.93 -0.15", "O -1.27 1.44 2.35", "O -1.39 -0.67 -0.69", "O -2.46 1.44 -0.09", "O 0.59 -0.50 1.58", "O -1.99 -0.88 1.80", "Zr 1.96 -1.95 0.56", "Hf 2.31 0.44 -1.98", "Hf -0.39 -1.96 -1.94"]}, "Bader_charges_and_volumes_in_HSE06": "Al +2.59 e and 3.5 Å³", "elastic_dipole_eV": {"HSE06": [-5.9, -9.7, -13.7, 4.6, -4.5, -2.7], "DD-r²SCAN": [-6.9, -10.6, -14.7, 5.0, -4.5, -3.0], "r²SCAN": [-6.5, -10.0, -14.2, 4.8, -4.3, -2.9]}, "relaxation_volume_Å3": {"HSE06": -7.1, "DD-r²SCAN": -7.5, "r²SCAN": -7.6}, "slopes_of_the_formation_energy": {"meV_per_%_of_biaxial_strain": {"(0 0 1)": {"HSE06": 75, "DD-r²SCAN": 86, "r²SCAN": 80}}, "meV_per_%_of_strain_under_uniaxial_stress": {"[1 0 0]": {"HSE06": 8, "DD-r²SCAN": 12, "r²SCAN": 12}}}}, {"charge": -1, "net_spin_μB": 0, "structure_in_HSE06": {"point_group_within_0.1_Å": "1", "in_words": "One Al has 6 O at 1.90 to 2.14 Å, and lies 0.24 Å from a site of Zr, which in the perfect crystal has 7 neighbours at a mean 2.16 Å. A site of O, which in the perfect crystal has 4 neighbours at a mean 2.19 Å, is empty, with 1 Zr at 2.06 Å, 2 Hf at 2.06 to 2.14 Å and 1 Al at 2.51 Å from its middle. The host's other largest moves are O by 0.38 Å.", "nearest_atoms_Å": ["Al -0.87 0.56 0.70", "O 0.13 1.94 -0.14", "O -1.28 1.45 2.34", "O -1.46 -0.69 -0.66", "O -2.46 1.45 -0.10", "O 0.57 -0.48 1.61", "Zr 1.93 -1.89 0.48", "Hf 2.23 0.36 -1.95", "Hf -0.33 -1.89 -1.89", "O -1.99 -0.88 1.81"]}, "Bader_charges_and_volumes_in_HSE06": "Al +2.59 e and 3.5 Å³", "elastic_dipole_eV": {"HSE06": [-6.7, -7.9, -10.7, 4.6, -4.9, -3.4], "DD-r²SCAN": [-7.6, -8.6, -11.2, 4.9, -5.1, -3.8], "r²SCAN": [-7.3, -8.1, -10.9, 4.7, -4.9, -3.7]}, "relaxation_volume_Å3": {"HSE06": -6.2, "DD-r²SCAN": -6.4, "r²SCAN": -6.5}, "relaxation_volume_with_the_Fermi_level_at_the_conduction_band_Å3": {"HSE06": -7.9, "DD-r²SCAN": -8.6, "r²SCAN": -8.6}, "slopes_of_the_formation_energy": {"meV_per_%_of_biaxial_strain": {"(0 0 1)": {"HSE06": 83, "DD-r²SCAN": 94, "r²SCAN": 88}}, "meV_per_%_of_strain_under_uniaxial_stress": {"[1 0 0]": {"HSE06": 27, "DD-r²SCAN": 31, "r²SCAN": 31}}}}], "levels": [{"transition": "(+1/0)", "notes": ["These charges' lowest forms are different centres, on unlike sites, along unlike axes or with their parts exchanged. So this level and its shifts hold only if the defect can move from one to the other."], "above_the_valence_band_eV": {"HSE06": 4.09, "DD-r²SCAN": 4.35, "r²SCAN": 3.16}, "growth_of_its_distance_from_the_valence_band_meV_per_GPa": {"HSE06": -43, "DD-r²SCAN": -42, "r²SCAN": -43}, "growth_of_its_distance_from_the_conduction_band_meV_per_GPa": {"HSE06": 54, "DD-r²SCAN": 55, "r²SCAN": 56}}, {"transition": "(0/-1)", "above_the_valence_band_eV": {"HSE06": 4.37, "DD-r²SCAN": 4.81, "r²SCAN": 3.61}, "growth_of_its_distance_from_the_valence_band_meV_per_GPa": {"HSE06": 6, "DD-r²SCAN": 7, "r²SCAN": 7}, "growth_of_its_distance_from_the_conduction_band_meV_per_GPa": {"HSE06": 5, "DD-r²SCAN": 7, "r²SCAN": 6}}], "agreement_of_the_methods": "Each of the defect's volumes and slopes has 3 methods. Of the 15 that aren't close to zero, they agree on every sign, and their range is a median 13% of the largest size. They agree on the order of the charges' volumes.", "series_in_HSE06": {"hydrostatic_pressure": {"volume_change_%": [-1.5, 0.0, 1.5], "pressure_GPa": [3.38, 0.0, -3.06], "band_gap_eV": [5.668, 5.627, 5.598], "charge_+1": {"change_in_formation_energy_meV": [-19, 0, -14], "the_same_at_the_conduction_band_meV": [22, 0, -42], "mean_distance_from_Al_to_its_5_nearest_O_Å": [1.889, 1.89, 1.891], "mean_distance_from_an_empty_site_of_O_to_its_neighbours_Å": [2.385, 2.407, 2.43]}, "charge_0": {"change_in_formation_energy_meV": [-155, 0, 131], "mean_distance_from_Al_to_its_5_nearest_O_Å": [1.938, 1.943, 1.948], "mean_distance_from_an_empty_site_of_O_to_its_neighbours_Å": [2.259, 2.273, 2.286]}, "charge_-1": {"change_in_formation_energy_meV": [-136, 0, 116], "mean_distance_from_Al_to_its_5_nearest_O_Å": [1.944, 1.949, 1.952], "mean_distance_from_an_empty_site_of_O_to_its_neighbours_Å": [2.182, 2.193, 2.204]}, "(+1/0)_between_different_centres_above_the_valence_band_eV": [3.95, 4.086, 4.23], "(0/-1)_above_the_valence_band_eV": [4.39, 4.37, 4.355]}, "biaxial_strain_on_(0 0 1)": {"strain_%": [-2.0, -1.0, 0.0, 1.0, 2.0], "stress_GPa": [-10.21, -4.89, 0.0, 4.36, 8.01], "volume_change_per_unit_strain": 1.42, "band_gap_eV": [5.648, 5.638, 5.627, 5.625, 5.643], "rise_of_the_valence_top_beyond_its_mean_slope_meV": [0, -1, 0, -4, -19], "charge_+1": {"change_in_formation_energy_meV": [-149, -49, 0, -10, -87], "the_same_at_the_conduction_band_meV": [-128, -37, 0, -12, -71], "mean_distance_from_Al_to_its_5_nearest_O_Å": [1.895, 1.892, 1.89, 1.888, 1.887], "mean_distance_from_an_empty_site_of_O_to_its_neighbours_Å": [2.358, 2.383, 2.407, 2.431, 2.455]}, "charge_0": {"change_in_formation_energy_meV": [-244, -99, 0, 52, 59], "mean_distance_from_Al_to_its_5_nearest_O_Å": [1.938, 1.942, 1.943, 1.944, 1.944], "mean_distance_from_an_empty_site_of_O_to_its_neighbours_Å": [2.246, 2.26, 2.273, 2.285, 2.296]}, "charge_-1": {"change_in_formation_energy_meV": [-270, -110, 0, 59, 69], "mean_distance_from_Al_to_its_5_nearest_O_Å": [1.946, 1.949, 1.949, 1.947, 1.946], "mean_distance_from_an_empty_site_of_O_to_its_neighbours_Å": [2.172, 2.183, 2.193, 2.202, 2.209]}, "(+1/0)_between_different_centres_above_the_valence_band_eV": [3.991, 4.036, 4.086, 4.148, 4.232], "(0/-1)_above_the_valence_band_eV": [4.345, 4.359, 4.37, 4.378, 4.381]}, "uniaxial_stress_along_[1 0 0]": {"strain_%": [-1.0, 0.0, 1.0], "stress_GPa": [-3.24, 0.0, 2.98], "volume_change_per_unit_strain": 0.55, "band_gap_eV": [5.607, 5.627, 5.648], "charge_+1": {"change_in_formation_energy_meV": [11, 0, -37], "the_same_at_the_conduction_band_meV": [-8, 0, -15], "mean_distance_from_Al_to_its_5_nearest_O_Å": [1.893, 1.89, 1.886], "mean_distance_from_an_empty_site_of_O_to_its_neighbours_Å": [2.396, 2.407, 2.418]}, "charge_0": {"change_in_formation_energy_meV": [-18, 0, -2], "mean_distance_from_Al_to_its_5_nearest_O_Å": [1.943, 1.943, 1.943], "mean_distance_from_an_empty_site_of_O_to_its_neighbours_Å": [2.268, 2.273, 2.278]}, "charge_-1": {"change_in_formation_energy_meV": [-38, 0, 18], "mean_distance_from_Al_to_its_5_nearest_O_Å": [1.949, 1.949, 1.947], "mean_distance_from_an_empty_site_of_O_to_its_neighbours_Å": [2.189, 2.193, 2.198]}, "(+1/0)_between_different_centres_above_the_valence_band_eV": [4.057, 4.086, 4.121], "(0/-1)_above_the_valence_band_eV": [4.351, 4.37, 4.39]}}, "run_times": ["HSE06 relaxation and search for lower states of the perfect supercell, in the DFT code (144 atoms): 38 s on one H100.", "HSE06 relaxation and search for lower states, in the DFT code, 3 runs (143 atoms): 36 to 43 s each on one H200.", "HSE06 relaxations and searches for lower states under strain of the perfect supercell, in the DFT code, 2 runs (144 atoms): 71 to 140 s each on one H200.", "HSE06 relaxations and searches for lower states under strain of the perfect supercell, in the DFT code (144 atoms): 72 s on one H100.", "HSE06 relaxations and searches for lower states under strain, in the DFT code, 3 runs (143 atoms): 201 to 285 s each on one H200.", "DD-r²SCAN relaxation and search for lower states of the perfect supercell, in the DFT code (144 atoms): 51 s on one H100.", "DD-r²SCAN relaxation and search for lower states, in the DFT code, 3 runs (143 atoms): 45 to 58 s each on one H200.", "r²SCAN relaxation and search for lower states of the perfect supercell, in the DFT code (144 atoms): 185 s on 8 vCPUs (AMD EPYC).", "r²SCAN relaxation and search for lower states, in the DFT code, 3 runs (143 atoms): 259 to 832 s each on 8 vCPUs (AMD EPYC, Intel Xeon)."]}